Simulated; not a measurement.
{"property": "ideal shear strength", "host": "Rh", "host_structure": "fcc", "load": "shear on (1 1 1) along [1 1 -2]", "hydrostatic_pressure_GPa": -2, "series": ["The ideal strength of fcc Rh in shear on (1 1 1) along [1 1 -2], by pressure"], "definition": "The crystal's (1 1 1) planes, whose normal is z, are sheared evenly towards [1 1 -2], which is x, with its atoms and the other five stresses relaxed. The pressure, which is negative in tension, is applied first and kept. Strains are from that state, and stresses are beyond it. The ideal strength is the first peak of the true stress against the engineering strain, along a path that keeps the cell's periodicity and the symmetry that the load leaves. It is an upper bound for a crystal with no defects, and real ones usually fail far below it.", "method": "r²SCAN, PBEsol and RPBE each relaxed the crystal and followed its own path, in VASP 6.6.1 (a patched build), in a cell of 1 atom with 19,683 k-points and Methfessel–Paxton smearing of 0.16 eV. All values are from plane waves to 600 eV and the PAW dataset Rh_sv_GW. Stresses were corrected for the basis's Pulay stress. An optimiser of ours relaxed whatever the load's symmetry leaves free, until what was left should change the stress by about 1% or 0.02 GPa, though a point, even the peak, can be some 6% high where the crystal is about to give way. The highest point was then nudged, within that symmetry, and relaxed again more tightly. A fall of under 2% or 0.12 GPa isn't counted as a peak. The peak is the highest calculated point, so its strain can be off by half a step, and its stress can be about 2% low. The runs had no spin, and at the highest stress a start from parallel moments found no lower state. r²SCAN's path was tested near its highest stress, and further back if it was unstable there. The test took the phonons by finite displacements (Phonopy), at the 32 wavevectors of a supercell of 32 atoms with 216 k-points, and long waves in every direction from the elastic constants under that stress. It misses instabilities at other wavevectors, and any that has healed by that strain. Wavevectors are in the conventional cell's reciprocal vectors. There is no spin–orbit coupling, zero-point motion or temperature.", "known_errors": "Values of this sort haven't been checked against measurements. In a sample of cases, a finer k-mesh with less smearing moved most peaks by under 1%, but several metals' by up to 7%. Where a curve pauses, the mesh can also decide whether that pause counts as the first peak, and so change the value severalfold. Single points in a second code, our DFT code, on the same structures gave most peak stresses within 2%, and all over 1 GPa within 6%. A metal's first slope is less certain than its peak. ", "peak_stress_GPa": {"r2SCAN": 12.1, "PBEsol": 13.5, "RPBE": 10.9}, "agreement": "The methods span 2.6 GPa, or 21% of their mean size.", "strain_at_the_peak_percent": {"r2SCAN": 14.0, "PBEsol": 15.6, "RPBE": 15.1}, "how_the_path_ends": {"r2SCAN, PBEsol and RPBE": "The stress passes through a smooth peak."}, "earlier_instability": "In r²SCAN no tested phonon or long wave is clearly unstable at a strain of 12.2%, where the stress is 98% of its highest.", "unstrained_crystal": {"space_group": "Fm-3m (225)", "conventional_cell_to_which_the_indices_refer": {"r2SCAN": {"a_ang": 3.809}, "PBEsol": {"a_ang": 3.789}, "RPBE": {"a_ang": 3.864}}, "structure_r2SCAN": {"cell_ang": [[-0.778, 1.347, 2.199], [-0.778, -1.347, 2.199], [1.555, 0.0, 2.199]], "atoms_ang": ["Rh 0.000 0.000 0.000"]}}, "path_r2SCAN": {"columns": ["strain_percent", "stress_GPa", "enthalpy_meV_per_atom", "volume_change_percent", "strain_along_z_percent", "the_Rh–Rh_bond_that_stretches_most_ang"], "rows": ["0.0 | 0.0 | 0.0 | 0.0 | 0.0 | 2.694", "1.4 | 1.94 | 1.2 | 0.0 | 0.0 | 2.711", "3.5 | 4.66 | 7.2 | 0.1 | 0.1 | 2.737", "7.0 | 8.48 | 27.4 | 0.3 | 0.4 | 2.785", "10.5 | 11.1 | 57.5 | 0.5 | 0.8 | 2.838", "12.2 | 11.8 | 74.9 | 0.7 | 1.1 | 2.867", "14.0 | 12.1 | 93.0 | 0.9 | 1.5 | 2.897", "17.5 | 11.7 | 129.1 | 1.3 | 2.3 | 2.959"]}, "tests_of_stability_r2SCAN": {"columns": ["strain_percent", "lowest_phonon", "stiffness_of_the_softest_long_wave_GPa"], "rows": ["12.2 | 1.02 THz at q = (0.5, 0.5, 0.5) | 27.4"]}, "path_PBEsol_strain_percent_and_stress_GPa": "0.0 0.0; 1.4 2.06; 3.5 4.97; 7.0 9.14; 10.5 12.1; 12.2 12.9; 14.0 13.4; 15.6 13.5; 17.5 13.3; 21.0 11.4", "path_RPBE_strain_percent_and_stress_GPa": "0.0 0.0; 1.4 1.7; 3.5 4.1; 7.0 7.47; 10.5 9.8; 12.2 10.5; 14.0 10.8; 15.1 10.9; 17.5 10.6; 21.0 8.94", "at_the_highest_stress_r2SCAN": {"space_group": "C2/m (12)", "stresses_xx_yy_zz_yz_xz_xy_GPa_tension_positive": [0.0, -0.01, 0.01, 0.0, 12.1, 0.0], "bonds_in_the_cell_with_their_lengths_unstrained_and_here_ang": ["1 Rh–Rh: 2.69 to 2.90", "1 Rh–Rh: 2.69 to 2.71", "2 Rh–Rh: 2.69 to 2.67", "2 Rh–Rh: 2.69 to 2.65"], "structure": {"cell_ang": [[-0.461, 1.354, 2.233], [-0.461, -1.354, 2.233], [1.846, 0.0, 2.233]], "atoms_ang": ["Rh 0.000 0.000 0.000"]}}, "run_times": ["r²SCAN relaxation of the crystal, in VASP, 2 runs (1 atoms): 61 to 168 s each on 16 vCPUs (AMD EPYC).", "r²SCAN relaxations along the path, in VASP, 2 runs (1 atoms): 1,279 to 1,479 s each on 16 vCPUs (Intel Xeon).", "r²SCAN single point at the peak, and a trial of moments, in VASP (1 atoms): 1,361 s on 16 vCPUs (AMD EPYC).", "r²SCAN phonons and stiffness of the unstrained crystal, in VASP (32 atoms): 3,901 s on 32 vCPUs (AMD EPYC).", "r²SCAN phonons and stiffness of the strained crystal, in VASP (32 atoms): 12,870 s on 32 vCPUs (Intel Xeon).", "PBEsol relaxation of the crystal, in VASP (1 atoms): 29 s on 16 vCPUs (AMD EPYC).", "PBEsol relaxations along the path, in VASP (1 atoms): 1,302 s on 16 vCPUs (AMD EPYC).", "RPBE relaxation of the crystal, in VASP (1 atoms): 24 s on 16 vCPUs (Intel Xeon).", "RPBE relaxations along the path, in VASP (1 atoms): 1,019 s on 16 vCPUs (AMD EPYC)."]}